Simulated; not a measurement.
{"formula": "Na2Cr2As2H", "space_group": "I4/mmm", "property": "orbital make-up of the electronic states", "method": {"name": "r²SCAN, with Löwdin's projections of the states", "program": "our DFT code", "known_error": "In our tests on 61 crystals, our DFT code and VASP agreed within 0.05 eV on a centre and 1 point on a share nine times in ten, but another choice of orbitals often changes a share by 10 to 60% of itself, and typically moves a centre by 0.1 eV, or by 0.3 for an early metal's d and 0.7 for a metal's p."}, "notes": ["Our DFT code projects the states on free atoms' orbitals, made orthogonal by Löwdin's method, and our own script averages over energy, so counts and shares are approximate.", "A shell's centre is the mean energy of the middle 80% of its filled states, over all its element's atoms, and its marks are the means around their 10% and 90% points. Its count includes its share of the bonds, so a formally empty shell has one too.", "Energies are from the Fermi level, and states are counted down to −12 eV, or −17 for Cr 3d, As 4s and As 4p. A shell may have gaps between its marks, so its centre is a mean and needn't be a level. Weight in a distant band can pull a mark far out, and the centre too.", "Densities of states are of both spins, and are converged to about 5%, except beside narrow peaks and in dips. Those at the Fermi level are averaged over about 0.1 eV, so beside a steep edge they take in its tail.", "The rest of the states lies in shells that aren't named, such as most elements' outer s, or in no orbital, as between the atoms. Most metals' empty p shells aren't projected on, so their neighbours' counts and shares take in part of that weight.", "The remaining notes are on the crystal's structure and ground state.", "r²SCAN can give a metal moments that are too large, or that the real one lacks, and can choose the wrong order."], "structure": {"cell": {"a": 3.963, "c": 14.792}, "sites": [["Na", "4e", 0, 0, 0.1784], ["Cr", "4c", 0, 0.5, 0], ["As", "4e", 0, 0, 0.387], ["H", "2a", 0, 0, 0]], "relaxed_in": "r²SCAN", "starting_structure": "a guess, made by putting other elements into another crystal's structure, and relaxing or resizing it with learned potentials"}, "values": {"filled_shells": {"Cr 3d": {"electrons_per_atom": 4.9, "centre_eV": -2.33, "lower_mark_eV": -4.7, "upper_mark_eV": -1.0}, "As 4s": {"electrons_per_atom": 1.7, "centre_eV": -10.89, "lower_mark_eV": -11.7, "upper_mark_eV": -8.0}, "As 4p": {"electrons_per_atom": 4.2, "centre_eV": -2.69, "lower_mark_eV": -4.4, "upper_mark_eV": -1.1}, "H 1s": {"electrons_per_atom": 1.2, "centre_eV": -6.25, "lower_mark_eV": -7.0, "upper_mark_eV": -3.1}}, "states_at_the_fermi_level_per_eV_per_atom": 0.11, "mean_states_per_eV_per_atom_in_ranges_from_the_fermi_level": {"−1.5 to 0 eV": 0.43, "−0.3 to 0 eV": 0.12, "0 to 0.3 eV": 0.11, "0 to 1.5 eV": 0.25}, "shares_at_the_fermi_level_percent": {"Cr 3d": 67, "As 4p": 19, "H 1s": 8, "the rest": 6}, "states_at_the_fermi_level_per_eV_per_atom_of_its_element": {"Cr 3d": 0.25, "As 4s": 0.001, "As 4p": 0.07, "H 1s": 0.057}}, "ground_state": {"method": "r²SCAN", "program": "our DFT code", "energy_above_hull_meV_per_atom": 0, "magnetic_order": "antiferromagnetic"}, "notes_on_the_results": {"notes": ["Within 1.5 eV of the Fermi level the density of states, per eV and atom and averaged over about 0.1 eV, is highest (0.98) at −1.40 eV. It stays above half of that from −2.33 to −0.98 eV, which reaches beyond those 1.5 eV. Within 1.5 eV of the Fermi level it is lowest (0.097) at +0.35 eV."]}, "run_times": {"this_property": ["Our DFT code, r²SCAN single point with density of states (14 atoms, 243 k-points, 1,445-point k-mesh for the density of states, spin-polarised): 18 s on 16 vCPUs (AMD EPYC)."]}}